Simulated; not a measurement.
{"series": "Core-level shifts of the host's atoms around native defects in wurtzite GaN", "what_changes": "the defect, its site and its charge", "about": "These values are gathered from the members' own records, and the series may have further members that aren't given here. A pair of members is compared in the methods that have both. The methods disagree on it if two put it in opposite orders, each by more than any stated margin, and it's otherwise too close to tell if one is within that margin. Signs are counted likewise. A percentage is null where the mean size is within the margin. Agreement between methods doesn't show that they're right.", "quantities": [{"quantity": "the Ga 2p shift of the defect's own Ga, or else of the one whose bonds it changes most, or if our count of bonds finds none, of the one within 5.5 Å that has the largest initial-state shift, against its own site in the perfect crystal (or, if it's on none, the mean of the sites), in eV", "methods_and_checks": ["Each is a ΔSCF shift in VASP, with a whole core hole, on r²SCAN's structure in a cell of 156 sites, and is positive for a higher binding energy. A small v is a vacancy. This method missed its lab check: r²SCAN's shifts of hosts' atoms were a mean 56% off those measured for the same bonds at surfaces, at interfaces and in films, mostly too large at charged defects and too small at neutral ones, and its shifts of guests were 89% off. That of Si–H in silicon had the wrong sign, and no metal's line was checked."], "members": [{"member": "Ga_N(+4)", "note": "The Ga is part of the defect itself, on no site of Ga's own or sharing one, and has 4 N at 2.12 to 2.70 Å and 3 Ga at 2.43 to 2.52 Å.", "r²SCAN": 3.0, "HSE06": 3.19, "PBEsol": 2.84}, {"member": "Ga_N(-2)", "note": "The Ga is part of the defect itself, on no site of Ga's own or sharing one, and has 4 Ga at 2.18 Å.", "r²SCAN": -3.42, "HSE06": -3.59, "PBEsol": -3.14}, {"member": "Ga_i(+1)", "note": "The Ga is part of the defect itself, on no site of Ga's own or sharing one, and has 3 N at 1.90 to 2.10 Å and 6 Ga at 2.25 to 2.71 Å.", "r²SCAN": 0.54, "HSE06": 0.55, "PBEsol": 0.52}, {"member": "Ga_i(+3)", "note": "The Ga is part of the defect itself, on no site of Ga's own or sharing one, and has 6 N at 1.95 to 2.49 Å and 6 Ga at 2.41 to 2.58 Å.", "r²SCAN": 2.83, "HSE06": 2.98, "PBEsol": 2.69}, {"member": "N_Ga(+2)", "note": "The Ga is on or near a site of its own, 3.7 Å from the nearest part of the defect, and has 3 N at 1.88 to 1.91 Å.", "r²SCAN": 1.41, "HSE06": 1.52, "PBEsol": 1.33}, {"member": "N_Ga(0)", "note": "The Ga is on or near a site of its own, 3.4 Å from the nearest part of the defect, and has 4 N at 1.84 to 1.97 Å. It was chosen for its initial-state shift. Another Ga's initial-state shift in r²SCAN is the other way, +0.38 eV against this one's -0.55.", "r²SCAN": -0.57, "HSE06": -0.6, "PBEsol": -0.53}, {"member": "N_i(+3)", "note": "The Ga is on or near a site of its own, 2.5 Å from the nearest part of the defect, and has 3 N at 1.87 to 1.88 Å.", "r²SCAN": 2.04, "HSE06": 2.11, "PBEsol": 1.95}, {"member": "N_i(-1)", "note": "The Ga is on or near a site of its own, 2.8 Å from the nearest part of the defect, and has 4 N at 1.82 to 1.96 Å. It was chosen for its initial-state shift.", "r²SCAN": -0.92, "HSE06": -0.93, "PBEsol": -0.88}, {"member": "N_i–N_i(+2)", "note": "The Ga is on or near a site of its own, 1.9 Å from the nearest part of the defect, and has 5 N at 1.85 to 2.39 Å and 2 Ga at 2.68 Å.", "r²SCAN": 1.37, "HSE06": 1.43, "PBEsol": 1.29}, {"member": "N_i–N_i(0)", "note": "The Ga is on or near a site of its own, 2.0 Å from the nearest part of the defect, and has 5 N at 1.98 to 2.04 Å. Another Ga's initial-state shift in r²SCAN is the other way, +0.26 eV against this one's -0.29.", "r²SCAN": -0.27, "HSE06": -0.25, "PBEsol": -0.29}, {"member": "v_Ga(-3)", "note": "The Ga is on or near a site of its own, 3.1 Å from the nearest part of the defect, and has 4 N at 1.85 to 1.99 Å. It was chosen for its initial-state shift.", "r²SCAN": -1.43, "HSE06": -1.45, "PBEsol": -1.39}, {"member": "v_Ga–v_N(-2)", "note": "The Ga is on or near a site of its own, 1.8 Å from the nearest part of the defect, and has 3 N at 1.96 to 1.99 Å.", "r²SCAN": -0.49, "HSE06": -0.44, "PBEsol": -0.51}, {"member": "v_Ga–v_N(0)", "note": "The Ga is on or near a site of its own, 2.3 Å from the nearest part of the defect, and has 3 N at 1.86 to 1.88 Å. Another Ga shifts the other way, by -0.64 eV in r²SCAN. With the hole the lowest empty level lies only 0.03 eV in r²SCAN and 0.03 eV in PBEsol above the highest filled one, at this k-point. So some charge may have fallen towards that hole, or another final state may lie close by, and this shift is less sure.", "r²SCAN": 1.0, "HSE06": 1.17, "PBEsol": 0.92}, {"member": "v_N(+1)", "note": "The Ga is on or near a site of its own, 1.9 Å from the nearest part of the defect, and has 3 N at 1.93 to 1.94 Å.", "r²SCAN": 0.62, "HSE06": 0.69, "PBEsol": 0.6}, {"member": "v_N(+3)", "note": "The Ga is on or near a site of its own, 2.3 Å from the nearest part of the defect, and has 3 N at 1.87 Å.", "r²SCAN": 1.96, "HSE06": 2.08, "PBEsol": 1.9}], "agreement": {"margin": 0.1, "all methods": {"on_each_member's_sign": {"agree": 15, "disagree": 0}, "on_each_pair's_order": {"agree": 101, "disagree": 0, "too_close_to_tell": 4}}, "HSE06 against r²SCAN": {"on_each_member's_sign": {"agree": 15, "disagree": 0}, "on_each_pair's_order": {"agree": 101, "disagree": 0, "too_close_to_tell": 4}, "mean_difference": 0.0527, "mean_absolute_difference_as_percent_of_the_mean_size": 5.7, "mean_absolute_difference_in_changes_between_members_as_percent_of_their_mean_size": 5.3}, "PBEsol against r²SCAN": {"on_each_member's_sign": {"agree": 15, "disagree": 0}, "on_each_pair's_order": {"agree": 101, "disagree": 0, "too_close_to_tell": 4}, "mean_difference": -0.0247, "mean_absolute_difference_as_percent_of_the_mean_size": 5.3, "mean_absolute_difference_in_changes_between_members_as_percent_of_their_mean_size": 5.4}}}, {"quantity": "the N 1s shift of any N that is bonded to H, or else of the defect's own N, or else of the one whose bonds it changes most, or if our count of bonds finds none, of the one within 5.5 Å that has the largest initial-state shift, against its own site in the perfect crystal (or, if it's on none, the mean of the sites), in eV", "methods_and_checks": ["Each is a ΔSCF shift in VASP, with a whole core hole, on r²SCAN's structure in a cell of 156 sites, and is positive for a higher binding energy. A small v is a vacancy. This method missed its lab check: r²SCAN's shifts of hosts' atoms were a mean 56% off those measured for the same bonds at surfaces, at interfaces and in films, mostly too large at charged defects and too small at neutral ones, and its shifts of guests were 89% off. That of Si–H in silicon had the wrong sign, and no metal's line was checked."], "members": [{"member": "Ga_N(+4)", "note": "The N is on or near a site of its own, 2.1 Å from the nearest part of the defect, and has 5 Ga at 1.97 to 2.13 Å.", "r²SCAN": 2.04, "HSE06": 2.12, "PBEsol": 1.96}, {"member": "Ga_N(-2)", "note": "The N is on or near a site of its own, 3.3 Å from the nearest part of the defect, and has 4 Ga at 1.90 to 1.99 Å. It was chosen for its initial-state shift.", "r²SCAN": -1.07, "HSE06": -1.1, "PBEsol": -1.03}, {"member": "Ga_i(+1)", "note": "The N is on or near a site of its own, 2.1 Å from the nearest part of the defect, and has 5 Ga at 2.01 to 2.10 Å.", "r²SCAN": 0.77, "HSE06": 0.83, "PBEsol": 0.74}, {"member": "Ga_i(+3)", "note": "The N is on or near a site of its own, 1.9 Å from the nearest part of the defect, and has 5 Ga at 1.95 to 2.14 Å.", "r²SCAN": 1.75, "HSE06": 1.82, "PBEsol": 1.69}, {"member": "N_Ga(0)", "note": "The N is part of the defect itself, on no site of N's own or sharing one, and has 3 N at 1.55 Å.", "r²SCAN": 3.68, "HSE06": 3.79, "PBEsol": 3.55}, {"member": "N_i(-1)", "note": "The N is part of the defect itself, on no site of N's own or sharing one, and has 1 N at 1.45 Å and 3 Ga at 1.84 to 2.27 Å.", "r²SCAN": -0.95, "HSE06": -1.02, "PBEsol": -0.87}, {"member": "N_i–N_i(+2)", "note": "The N is part of the defect itself, on no site of N's own or sharing one, and has 2 N at 1.29 to 1.37 Å and 1 Ga at 1.93 Å. With the hole the lowest empty level lies only 0.17 eV in r²SCAN and 0.13 eV in PBEsol above the highest filled one, at this k-point. So some charge may have fallen towards that hole, or another final state may lie close by, and this shift is less sure.", "r²SCAN": 4.87, "HSE06": 5.14, "PBEsol": 4.61}, {"member": "N_i–N_i(0)", "note": "The N is part of the defect itself, on no site of N's own or sharing one, and has 2 N at 1.24 to 1.36 Å and 1 Ga at 1.89 Å.", "r²SCAN": 3.58, "HSE06": 3.73, "PBEsol": 3.38}, {"member": "v_Ga(-3)", "note": "The N is on or near a site of its own, 2.1 Å from the nearest part of the defect, and has 3 Ga at 1.84 to 1.85 Å.", "r²SCAN": -2.54, "HSE06": -2.62, "PBEsol": -2.47}, {"member": "v_Ga–v_N(-2)", "note": "The N is on or near a site of its own, 2.1 Å from the nearest part of the defect, and has 3 Ga at 1.85 to 1.86 Å.", "r²SCAN": -2.16, "HSE06": -2.23, "PBEsol": -2.1}, {"member": "v_Ga–v_N(0)", "note": "The N is on or near a site of its own, 2.1 Å from the nearest part of the defect, and has 3 Ga at 1.85 to 1.86 Å.", "r²SCAN": -1.56, "HSE06": -1.62, "PBEsol": -1.5}, {"member": "v_N(+1)", "note": "The N is on or near a site of its own, 3.2 Å from the nearest part of the defect, and has 4 Ga at 1.92 to 1.98 Å. It was chosen for its initial-state shift.", "r²SCAN": 0.45, "HSE06": 0.47, "PBEsol": 0.45}, {"member": "v_N(+3)", "note": "The N is on or near a site of its own, 3.2 Å from the nearest part of the defect, and has 4 Ga at 1.87 to 1.99 Å. It was chosen for its initial-state shift.", "r²SCAN": 1.36, "HSE06": 1.4, "PBEsol": 1.32}], "agreement": {"margin": 0.1, "all methods": {"on_each_member's_sign": {"agree": 13, "disagree": 0}, "on_each_pair's_order": {"agree": 76, "disagree": 0, "too_close_to_tell": 2}}, "HSE06 against r²SCAN": {"on_each_member's_sign": {"agree": 13, "disagree": 0}, "on_each_pair's_order": {"agree": 76, "disagree": 0, "too_close_to_tell": 2}, "mean_difference": 0.0377, "mean_absolute_difference_as_percent_of_the_mean_size": 4.1, "mean_absolute_difference_in_changes_between_members_as_percent_of_their_mean_size": 4.2}, "PBEsol against r²SCAN": {"on_each_member's_sign": {"agree": 13, "disagree": 0}, "on_each_pair's_order": {"agree": 77, "disagree": 0, "too_close_to_tell": 1}, "mean_difference": -0.0377, "mean_absolute_difference_as_percent_of_the_mean_size": 4.1, "mean_absolute_difference_in_changes_between_members_as_percent_of_their_mean_size": 4.4}}}]}